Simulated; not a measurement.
{"material": "P4₁2₁2 Ti₅Si₄(100) on Pnma SrY₂O₄(100)", "family": "metals on semiconductors and insulators", "design": {"substrate": "SrY2O4", "film": "Ti5Si4", "fit": 1}, "method": "One abrupt interface between two stoichiometric slabs in vacuum, at 0 K, with the film strained to the substrate. Indices are on the axes of each space group's standard setting. Each crystal was relaxed beforehand in r²SCAN+rVV10 in VASP. The learned potential PET-MAD ranked its faces and endings, and with D3 chose the arrangement, and but for magnetic metals and some other magnets set the film's thinning and inner displacements and each slab's far face, which DFT holds as they are. r²SCAN+rVV10 in our DFT code (PAW, 480 eV, dipole correction) relaxed up to 6 Å on each side of the interface, and the same atoms of each slab alone, for up to three pairs of endings. The values are those of the pair with the highest work of separation less the cost of its two cuts, which is the potential's less what the bare slabs gain in DFT. Band edges are those of the unstrained bulk crystals in HSE06, plus any spin–orbit shift from r²SCAN in VASP, lined up by the atoms' potentials in each slab's middle, and followed to the interface along any field there.", "check_against_measurements": {"summary": "The barriers were compared with published measurements on 249 pairs, whatever face was measured and with a pair's two barriers related by its measured gap, and were 0.45 eV off for electrons and 0.53 for holes (root mean square), with the largest misses on wide gaps. Their differences between two substrates under one metal beat predicting none, though for electrons only narrowly without the gaps of over 5 eV, but those between two metals on one substrate didn't: they were 0.44 eV off against 0.38, though 70% of those measured at 0.2 eV or more had the right sign. The works were compared with those of 62 pairs, mostly from liquid drops on ceramics or glass and then raised by 28% (the median by which the solid metals' calculated surface energies exceed their liquids' measured surface tensions), and were 0.76 J/m² too high on average, most of all on nitrides, SiC and diamond, and their differences were worse than predicting none (1.04 against 0.54 J/m²). The dipole is unchecked. Where two metals' barriers were calculated to differ by 0.65 eV or more, the measured difference was typically a third of that, so a ranking of metals is the calculation's, and may not hold in real contacts. The 25 electron barriers that were calculated at 0.6 eV or less, with 1.5 eV or more for holes, were 0.5 eV too low on average. About a fifth of the library was added after this comparison: most of its magnets, ordered alloys and semimetals, every crystal of over 24 atoms, and those with Pr, Nd or a noble gas. Eleven electron barriers with those metals, seven of them Cr's, were then 0.77 eV off, or 0.43 without Cr on BN, which was 2.2 eV too low. Three more were stopped unfinished.", "properties": {"electron barrier": {"bar": "missed, with an error in a change of substrate of 0.63 eV, against a bar of 0.40 and 1.31 for predicting no change", "least_change_taken_as_resolved": "0.65 eV"}, "hole barrier": {"bar": "missed, with an error in a change of substrate of 0.80 eV, against a bar of 0.40 and 1.71 for predicting no change", "least_change_taken_as_resolved": "0.8 eV"}}, "failed": {"a barrier's change between two metals on one substrate": "an error of 0.44 eV, against a bar of 0.40 and 0.38 for predicting no change", "work of separation": "an error in a change of 1.04 J/m², against a bar of 0.45 and 0.54 for predicting no change"}}, "known_limit": "Against measurements of liquid metals on crystals with a gap, this method's works of separation did worse than predicting no change. They are those of ideal, clean faces, and can be many times the measured ones, above all on diamond, SiC and nitrides.", "warnings": ["Only those faces of SrY₂O₄ that have small cells were tried, so it may have one of lower energy.", "Only those faces of Ti₅Si₄ that have small cells were tried, so it may have one of lower energy.", "Nothing tests how far the two crystals would react in time, or whether this interface could be grown. Other faces, endings or oxygen contents can give very different values."], "caution": "Some of these results are doubtful; see the notes after them.", "substrate": {"formula": "SrY2O4", "space_group": "Pnma", "lattice_lengths_A": [10.03, 3.404, 11.889], "face": "(100)", "cells_in_the_ending": 1, "outer_planes_before_relaxing": "Sr, O at 0.4 Å, O at 1.2 Å, Y₂O at 1.7 Å (the cut goes through a plane of Sr₂, and leaves it partly filled, with Sr)", "on_the_relaxed_bare_face": "each element's outermost atom lies at a depth of 0.0 Å for Sr, 0.2 Å for O and 1.4 Å for Y", "hse06_gap_eV": 5.3, "r2scan_rvv10_gap_without_spin_orbit_coupling_eV": 4.25, "spin_orbit_coupling_included": true, "bare_ionisation_energy_eV": 5.04, "bare_electron_affinity_eV": -0.26}, "film": {"formula": "Ti5Si4", "space_group": "P4_12_12", "lattice_lengths_A": [6.679, 6.679, 12.144], "face": "(100)", "cells_in_the_ending": 1, "outer_planes_before_relaxing": "Si, Ti₂ at 0.3 Å, Ti₃Si at 1.3 Å, Si₂ at 1.7 Å (the cut goes through a plane of Ti₄Si, and leaves it partly filled, with Ti₂)", "on_the_relaxed_bare_face": "each element's outermost atom lies at a depth of 0.0 Å for Si and 0.4 Å for Ti", "note": "The lattice lengths are the unstrained crystal's, and the bare levels the strained film's.", "bare_work_function_eV": 4.25}, "fit": "1 cell of Ti₅Si₄(100) on 2 of SrY₂O₄(100), with [010] along [010], in 80.9 Å² and 184 atoms; the film is strained by +1.9% and −2.1% in the plane and +0.0% along its normal", "values": {"electron_barrier_eV": 1.3, "hole_barrier_eV": 4.0, "work_of_separation_J_per_m2": 1.83, "shortest_distance_across_A": 1.81, "interface_dipole_eV": 3.2}, "standard_errors": {"electron_barrier_eV": 0.07, "hole_barrier_eV": 0.07, "interface_dipole_eV": 0.07}, "definitions": {"electron_barrier_eV": "The substrate's conduction edge less the Fermi level.", "hole_barrier_eV": "The Fermi level less the substrate's valence edge.", "work_of_separation_J_per_m2": "The energy to part the interface into two relaxed slabs, with the film still strained.", "shortest_distance_across_A": "The shortest distance between an atom of the substrate and one of the film.", "interface_dipole_eV": "How far joining raises the film's levels against the substrate's, from where a common vacuum level puts them.", "standard_errors": "Rough allowances for tied endings, a field in a slab, charge in r²SCAN's bands or a semimetal's gap on the k-mesh. They aren't statistical, and leave out the method's own error."}, "search": ["the learned potential PET-MAD, with D3's dispersion, relaxed 48 placings of 3 pairs of endings, and has a work of separation of 2.00 J/m² for this one", "SrY₂O₄ ends, before relaxing and in one cell of its face, in Sr, O at 0.4 Å, O at 1.2 Å, Y₂O at 1.7 Å (the cut goes through a plane of Sr₂, and leaves it partly filled, with Sr)", "Ti₅Si₄ ends, before relaxing and in one cell of its face, in Si, Ti₂ at 0.3 Å, Ti₃Si at 1.3 Å, Si₂ at 1.7 Å (the cut goes through a plane of Ti₄Si, and leaves it partly filled, with Ti₂)", "Ti₅Si₄ is chiral, and the search may have laid it in either hand"], "other_endings": ["in the same DFT with Ti₅Si₄ ending in Ti₃Si, Si₂ at 0.4 Å, TiSi₂ at 1.1 Å, Ti₂Si at 1.4 Å, which ranks 0.32 J/m² behind: electron barrier 1.63 eV, hole barrier 3.67 eV, dipole +2.45 eV and work of separation 1.66 J/m², with a bare work function of 3.82 eV for Ti₅Si₄ and Ti–O nearest across (its joined cell's furthest atom, of O, moved 0.96 Å; less sure, for a field in a slab)", "in the same DFT with Ti₅Si₄ ending in Ti₂Si, Ti₂Si at 0.4 Å, Ti₃Si at 1.3 Å, Si₂ at 1.7 Å, which ranks 0.39 J/m² behind: electron barrier 1.59 eV, hole barrier 3.71 eV, dipole +2.57 eV and work of separation 1.59 J/m², with a bare work function of 3.90 eV for Ti₅Si₄ and Ti–O nearest across (its joined cell's furthest atom, of O, moved 0.83 Å; less sure, for a field in a slab)"], "bonding": "shortest distance across 1.81 Å (Si–O, the film's atom first); contacts within 1.17 times their covalent radii and 0.7 Å of both atoms' shortest: Si–O 1.2 per nm² at 1.81 Å, Ti–O 3.7 per nm² at 1.91–1.99 Å, Si–Sr 2.5 per nm² at 2.96–3.02 Å, Si–Y 3.7 per nm² at 3.07–3.50 Å, Ti–Sr 2.5 per nm² at 3.38–3.56 Å, Ti–Y 1.2 per nm² at 3.51 Å", "structure": {"cell_A": [[6.808, 0.0, 0.0], [0.0, 11.888, 0.0], [0.0, 0.0, 48.0]], "symbols": "Sr O O Y Y O O O O Y Y O O Sr Sr O O Y Y O O O O Y Y O O Sr Sr O O Y Y O O O O Y Y O O Sr Sr O O Y Y O O O O Y Y O O Sr Sr O O Y Y O O O O Y Y O O Sr Sr O O Y Y O O O O Y Y O O Sr Sr O O Y Y O O O O Y Y O O Sr Sr O O Y Y O O O O Y Y O O Sr Si Ti Ti Si Ti Ti Ti Si Si Si Si Ti Ti Ti Si Si Ti Ti Ti Ti Si Si Ti Ti Ti Si Si Si Si Ti Ti Ti Si Si Ti Ti Ti Ti Si Si Ti Ti Ti Si Si Si Si Ti Ti Ti Si Si Ti Ti Ti Ti Si Si Ti Ti Ti Si Si Si Si Ti Ti Ti Si Ti Ti Si", "substrate_atoms": 112, "positions_from_the_learned_potential_A": [[2.56, 1.92, 7.02], [0.85, 3.63, 7.26], [0.85, 0.22, 7.93], [2.55, 4.66, 8.48], [2.55, 10.6, 8.65], [2.55, 6.8, 8.64], [0.85, 9.46, 9.26], [2.55, 2.53, 9.46], [0.85, 4.97, 10.06], [0.85, 1.36, 10.12], [0.85, 7.28, 9.92], [2.55, 11.65, 10.53], [2.55, 8.06, 11.44], [0.85, 10.02, 11.81], [2.55, 4.23, 11.8], [0.85, 2.06, 12.2], [0.85, 5.71, 13.05], [2.55, 1.33, 13.54], [2.55, 7.26, 13.55], [2.55, 10.97, 13.57], [0.85, 8.52, 14.17], [2.55, 3.37, 14.47], [0.85, 0.92, 15.07], [0.85, 4.63, 15.09], [0.85, 10.56, 15.1], [2.55, 6.18, 15.59], [2.55, 9.8, 16.44], [0.85, 7.73, 16.81], [2.55, 1.78, 16.85], [0.85, 3.86, 17.21], [0.85, 0.23, 18.07], [2.55, 4.62, 18.56], [2.55, 10.57, 18.56], [2.55, 6.87, 18.59], [0.85, 9.32, 19.19], [2.55, 2.57, 19.48], [0.85, 5.02, 20.09], [0.85, 1.31, 20.11], [0.85, 7.27, 20.11], [2.55, 11.66, 20.6], [2.56, 8.1, 21.42], [0.86, 10.16, 21.76], [2.55, 4.18, 21.83], [0.79, 1.96, 22.32], [0.88, 5.77, 23.03], [2.51, 1.39, 23.68], [2.61, 7.29, 23.47], [2.62, 11.03, 23.71], [0.91, 8.55, 24.09], [2.54, 3.52, 24.28], [0.75, 0.89, 25.28], [0.83, 4.64, 25.05], [0.91, 10.5, 25.06], [2.65, 6.18, 25.49], [2.63, 9.76, 26.49], [1.06, 7.64, 26.57], [5.96, 1.92, 7.02], [4.26, 3.63, 7.26], [4.25, 0.22, 7.93], [5.96, 4.66, 8.48], [5.96, 10.6, 8.65], [5.96, 6.8, 8.64], [4.26, 9.46, 9.26], [5.96, 2.53, 9.46], [4.25, 4.97, 10.06], [4.26, 1.36, 10.12], [4.26, 7.28, 9.92], [5.96, 11.65, 10.53], [5.96, 8.06, 11.44], [4.25, 10.02, 11.81], [5.96, 4.23, 11.8], [4.25, 2.06, 12.2], [4.25, 5.71, 13.05], [5.96, 1.33, 13.54], [5.96, 7.26, 13.55], [5.96, 10.97, 13.57], [4.25, 8.52, 14.17], [5.96, 3.37, 14.47], [4.25, 0.92, 15.07], [4.25, 4.63, 15.09], [4.25, 10.56, 15.1], [5.96, 6.18, 15.59], [5.96, 9.8, 16.44], [4.25, 7.73, 16.81], [5.96, 1.78, 16.85], [4.25, 3.86, 17.21], [4.25, 0.23, 18.07], [5.96, 4.62, 18.56], [5.96, 10.57, 18.56], [5.96, 6.87, 18.59], [4.25, 9.32, 19.19], [5.96, 2.57, 19.48], [4.25, 5.02, 20.09], [4.25, 1.31, 20.11], [4.25, 7.27, 20.11], [5.96, 11.66, 20.6], [5.96, 8.1, 21.42], [4.27, 10.18, 21.85], [5.97, 4.19, 21.8], [4.21, 1.97, 22.32], [4.28, 5.77, 22.99], [5.91, 1.43, 23.7], [5.98, 7.3, 23.49], [5.93, 11.05, 23.72], [4.28, 8.59, 24.2], [5.97, 3.57, 24.16], [4.02, 1.05, 25.38], [4.26, 4.63, 25.02], [4.31, 10.64, 25.25], [5.99, 6.22, 25.47], [6.1, 9.46, 26.39], [4.41, 7.69, 26.63], [3.5, 8.76, 40.98], [5.66, 7.53, 40.36], [2.17, 6.62, 40.66], [2.44, 4.12, 39.8], [1.35, 9.47, 39.78], [4.37, 10.58, 39.39], [0.01, 4.94, 39.56], [4.26, 5.63, 39.47], [1.95, 0.0, 39.23], [5.76, 1.11, 38.74], [0.89, 7.2, 38.67], [3.43, 7.94, 38.46], [1.25, 2.46, 38.21], [4.58, 3.34, 38.41], [6.05, 8.97, 38.3], [2.51, 10.18, 37.62], [5.59, 6.51, 37.42], [2.22, 5.38, 37.35], [0.13, 11.3, 37.25], [3.63, 0.58, 37.37], [6.6, 4.22, 37.08], [3.21, 2.96, 36.41], [4.56, 9.4, 36.36], [1.24, 8.32, 36.29], [5.79, 2.01, 36.19], [1.53, 1.25, 35.98], [3.65, 7.01, 35.97], [0.22, 5.92, 35.4], [4.89, 11.68, 35.33], [2.36, 10.92, 35.16], [4.62, 4.6, 35.05], [1.16, 3.54, 35.0], [6.59, 9.99, 34.97], [3.24, 8.71, 34.31], [0.18, 0.47, 34.04], [3.55, 1.62, 34.03], [5.64, 7.57, 34.0], [2.2, 6.42, 33.99], [5.95, 2.76, 33.72], [2.6, 4.04, 33.06], [1.22, 9.51, 33.01], [4.53, 10.56, 32.97], [0.01, 4.99, 32.91], [4.28, 5.74, 32.71], [2.15, 11.89, 32.59], [5.55, 1.08, 32.05], [0.83, 7.21, 32.07], [3.38, 7.98, 31.86], [1.18, 2.36, 31.68], [4.62, 3.46, 31.66], [5.97, 8.92, 31.64], [2.54, 10.2, 30.91], [5.54, 6.55, 30.71], [2.26, 5.34, 30.82], [0.15, 11.35, 30.69], [3.65, 0.54, 30.58], [6.68, 4.23, 30.46], [3.2, 2.93, 29.69], [4.58, 9.41, 29.72], [1.06, 8.46, 29.84], [5.83, 2.01, 29.56], [1.58, 1.19, 29.23], [3.37, 7.11, 29.39], [0.4, 5.94, 28.9], [4.95, 11.67, 28.5], [2.4, 10.71, 28.19], [4.73, 4.68, 28.78], [1.14, 3.57, 28.38], [6.62, 10.1, 27.99], [0.3, 0.93, 27.14], [3.71, 1.58, 27.26], [5.79, 3.08, 27.2]], "relaxed_positions_A": [[2.56, 1.92, 7.02], [0.85, 3.63, 7.26], [0.85, 0.22, 7.93], [2.55, 4.66, 8.48], [2.55, 10.6, 8.65], [2.55, 6.8, 8.64], [0.85, 9.46, 9.26], [2.55, 2.53, 9.46], [0.85, 4.97, 10.06], [0.85, 1.36, 10.12], [0.85, 7.28, 9.92], [2.55, 11.65, 10.53], [2.55, 8.06, 11.44], [0.85, 10.02, 11.81], [2.55, 4.23, 11.8], [0.85, 2.06, 12.2], [0.85, 5.71, 13.05], [2.55, 1.33, 13.54], [2.55, 7.26, 13.55], [2.55, 10.97, 13.57], [0.85, 8.52, 14.17], [2.55, 3.37, 14.47], [0.85, 0.92, 15.07], [0.85, 4.63, 15.09], [0.85, 10.56, 15.1], [2.55, 6.18, 15.59], [2.55, 9.8, 16.44], [0.85, 7.73, 16.81], [2.55, 1.78, 16.85], [0.85, 3.86, 17.21], [0.85, 0.23, 18.07], [2.55, 4.62, 18.56], [2.55, 10.57, 18.56], [2.55, 6.87, 18.59], [0.85, 9.32, 19.19], [2.55, 2.57, 19.48], [0.85, 5.02, 20.09], [0.85, 1.31, 20.11], [0.85, 7.27, 20.11], [2.55, 11.66, 20.6], [2.56, 8.09, 21.42], [0.86, 10.16, 21.78], [2.56, 4.16, 21.83], [0.79, 1.96, 22.31], [0.89, 5.76, 23.04], [2.48, 1.4, 23.71], [2.61, 7.27, 23.48], [2.61, 11.04, 23.68], [0.92, 8.54, 24.09], [2.54, 3.53, 24.27], [0.72, 0.87, 25.28], [0.83, 4.63, 25.07], [0.91, 10.5, 25.07], [2.66, 6.18, 25.5], [2.62, 9.79, 26.48], [1.09, 7.65, 26.59], [5.96, 1.92, 7.02], [4.26, 3.63, 7.26], [4.25, 0.22, 7.93], [5.96, 4.66, 8.48], [5.96, 10.6, 8.65], [5.96, 6.8, 8.64], [4.26, 9.46, 9.26], [5.96, 2.53, 9.46], [4.25, 4.97, 10.06], [4.26, 1.36, 10.12], [4.26, 7.28, 9.92], [5.96, 11.65, 10.53], [5.96, 8.06, 11.44], [4.25, 10.02, 11.81], [5.96, 4.23, 11.8], [4.25, 2.06, 12.2], [4.25, 5.71, 13.05], [5.96, 1.33, 13.54], [5.96, 7.26, 13.55], [5.96, 10.97, 13.57], [4.25, 8.52, 14.17], [5.96, 3.37, 14.47], [4.25, 0.92, 15.07], [4.25, 4.63, 15.09], [4.25, 10.56, 15.1], [5.96, 6.18, 15.59], [5.96, 9.8, 16.44], [4.25, 7.73, 16.81], [5.96, 1.78, 16.85], [4.25, 3.86, 17.21], [4.25, 0.23, 18.07], [5.96, 4.62, 18.56], [5.96, 10.57, 18.56], [5.96, 6.87, 18.59], [4.25, 9.32, 19.19], [5.96, 2.57, 19.48], [4.25, 5.02, 20.09], [4.25, 1.31, 20.11], [4.25, 7.27, 20.11], [5.96, 11.66, 20.6], [5.96, 8.09, 21.42], [4.26, 10.17, 21.85], [5.98, 4.17, 21.8], [4.2, 1.97, 22.31], [4.29, 5.76, 22.99], [5.89, 1.42, 23.72], [5.99, 7.29, 23.5], [5.93, 11.05, 23.7], [4.28, 8.57, 24.19], [5.98, 3.56, 24.16], [4.02, 1.03, 25.38], [4.26, 4.64, 25.01], [4.29, 10.62, 25.23], [6.01, 6.22, 25.48], [6.11, 9.5, 26.39], [4.45, 7.68, 26.64], [3.5, 8.78, 41.03], [5.67, 7.56, 40.41], [2.18, 6.64, 40.72], [2.44, 4.14, 39.85], [1.36, 9.49, 39.84], [4.37, 10.6, 39.45], [0.02, 4.96, 39.61], [4.26, 5.65, 39.52], [1.96, 0.02, 39.28], [5.77, 1.13, 38.8], [0.9, 7.22, 38.73], [3.44, 7.96, 38.52], [1.26, 2.48, 38.27], [4.59, 3.36, 38.46], [6.06, 8.99, 38.35], [2.51, 10.2, 37.68], [5.6, 6.53, 37.47], [2.22, 5.4, 37.4], [0.14, 11.32, 37.3], [3.64, 0.6, 37.43], [6.6, 4.25, 37.13], [3.21, 2.98, 36.47], [4.56, 9.42, 36.42], [1.24, 8.34, 36.34], [5.79, 2.03, 36.25], [1.54, 1.27, 36.03], [3.66, 7.03, 36.02], [0.22, 5.94, 35.45], [4.9, 11.7, 35.39], [2.37, 10.94, 35.21], [4.63, 4.62, 35.1], [1.17, 3.56, 35.06], [6.6, 10.01, 35.02], [3.25, 8.73, 34.37], [0.19, 0.49, 34.09], [3.56, 1.64, 34.08], [5.65, 7.59, 34.06], [2.2, 6.44, 34.05], [5.96, 2.78, 33.77], [2.61, 4.07, 33.11], [1.23, 9.53, 33.05], [4.55, 10.58, 33.03], [0.03, 5.01, 32.96], [4.29, 5.76, 32.76], [2.17, 11.91, 32.64], [5.55, 1.09, 32.11], [0.83, 7.24, 32.11], [3.4, 8.0, 31.91], [1.19, 2.37, 31.73], [4.63, 3.48, 31.69], [5.97, 8.95, 31.7], [2.55, 10.22, 30.94], [5.55, 6.57, 30.74], [2.27, 5.37, 30.86], [0.15, 11.36, 30.76], [3.67, 0.55, 30.61], [6.71, 4.26, 30.51], [3.17, 2.94, 29.74], [4.6, 9.44, 29.74], [1.0, 8.51, 29.86], [5.83, 2.03, 29.6], [1.58, 1.15, 29.25], [3.36, 7.15, 29.41], [0.44, 5.96, 28.93], [4.95, 11.67, 28.5], [2.38, 10.7, 28.23], [4.74, 4.68, 28.86], [1.1, 3.56, 28.4], [6.62, 10.09, 28.03], [0.28, 0.97, 27.14], [3.7, 1.58, 27.23], [5.75, 3.11, 27.22]], "largest_force_eV_per_A": 0.043}, "notes_on_the_results": {"warnings": ["The slab of SrY₂O₄ carries a field, by which its levels are put 0.45 eV lower at the interface than in its middle. The values are less sure for that.", "SrY₂O₄'s bare levels, and so the dipole, are those of its partly filled plane, and may be far from a real surface's. So may the line-up, where the crystals hardly bond."]}, "run_times": ["structure search with the learned potential PET-MAD and D3 (184 atoms): 546 s on 16 vCPUs (AMD EPYC).", "r²SCAN+rVV10 potentials and edges of a bulk crystal in our DFT code (28 atoms): 9 s on 16 vCPUs (AMD EPYC).", "HSE06 band edges of a bulk crystal in our DFT code (28 atoms): 7 s on 60 vCPUs (AMD EPYC).", "r²SCAN+rVV10 relaxation of a slab in our DFT code, 7 runs (72 to 184 atoms): 65 to 827 s each on 16 vCPUs (AMD EPYC, Intel Xeon).", "r²SCAN+rVV10 single point of a slab in our DFT code, 3 runs (184 atoms): 297 to 478 s each on 60 vCPUs (AMD EPYC).", "r²SCAN+rVV10 single point of a slab in our DFT code, 4 runs (72 to 112 atoms): 124 to 263 s each on 16 vCPUs (AMD EPYC)."]}